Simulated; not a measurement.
{"formula": "PdSc6S4", "space_group": "Cmcm", "property": "plasma frequency and Fermi velocity", "method": {"name": "r²SCAN", "program": "The DFT code and BoltzTraP2 26.3.1", "known_error": "In our tests on 28 metals, its plasma frequencies missed the measured ones by 13% in the median and were mostly too high, most of all in the magnets Fe and FeSn, at 1.7 and 2.6 times the measured."}, "notes": ["BoltzTraP2 interpolated the bands from 4422 irreducible k-points. The sums over the Fermi surface are at 300 K, without spin–orbit coupling. The plasma frequency is Drude's, unscreened. All electrons are taken to have one mean free path λ, which isn't calculated. Correlations that make electrons heavier are left out."], "structure": {"cell": {"a": 3.621, "b": 12.076, "c": 18.846}, "sites": [["Pd", "4c", 0, 0.166, 0.25], ["Sc", "4a", 0, 0, 0], ["Sc", "4c", 0, 0.8324, 0.25], ["Sc", "8f", 0, 0.2742, 0.0883], ["Sc", "8f", 0, 0.446, 0.665], ["S", "8f", 0, 0.0863, 0.6241], ["S", "8f", 0, 0.3598, 0.5396]], "relaxed_in": "r²SCAN", "starting_structure": "a guess, made by putting other elements into another crystal's structure, and relaxing or resizing it with learned potentials"}, "values": {"plasma_frequency_eV": 2.5, "rms_fermi_velocity_1e5_m_per_s": 3.0, "resistivity_times_mean_free_path_1e-16_ohm_m2": 25.8, "lowest_plasma_frequency_eV": 1.88, "highest_plasma_frequency_eV": 3.12, "resistivity_times_mean_free_path_along_best_axis_1e-16_ohm_m2": 18.1, "resistivity_times_mean_free_path_along_worst_axis_1e-16_ohm_m2": 37.6}, "ground_state": {"method": "r²SCAN", "program": "dft", "energy_above_hull_meV_per_atom": 2, "magnetic_order": "none"}, "notes_on_the_results": {"notes": ["The plasma frequency is 3.12 eV along a, 2.32 along b and 1.88 along c, with a root mean square of 2.50. On their own k-mesh, these sums have 0.50 states per eV and atom at the Fermi level.", "The resistivity times λ is 18.1 × 10⁻¹⁶ Ω m² along a, 29.1 along b and 37.6 along c, with a harmonic mean of 25.8."]}, "run_times": {"this_property": ["r²SCAN single point with band energies, 15 runs (22 atoms, 216 k-points): from 37 s (bands at 110 k-points) to 4.0 min (bands at 1,106 k-points) on 16 vCPUs (Intel Xeon), summing to 27 min.", "BoltzTraP2, band interpolation and Boltzmann transport, 5 runs (22 atoms, 11 bands): from 2 s (54 irreducible k-points) to 23 s (1,740 irreducible k-points) on 4 vCPUs, summing to 38 s.", "BoltzTraP2, band interpolation and Boltzmann transport (22 atoms, 11 bands, 4,422 irreducible k-points): 60 s on 32 vCPUs (AMD EPYC).", "Together these used 7.7 vCPU-hours."]}}